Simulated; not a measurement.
{"series": "Adsorption of compounds of Hf on hydroxylated β-Ga₂O₃(010), with 5.8 terminal OH and 5.8 bridging OH per nm²", "what_changes": "the ligands", "about": "These values are gathered from the members' own records, and the series may have further members that aren't given here. A pair of members is compared in the methods that have both. The methods disagree on it if two put it in opposite orders, each by more than any stated margin, and it's otherwise too close to tell if one is within that margin. Signs are counted likewise. A percentage is null where the mean size is within the margin. Agreement between methods doesn't show that they're right.", "quantities": [{"quantity": "adsorption energy, in eV", "methods_and_checks": ["Plane-wave PAW DFT, with one adsorbate in a periodic slab's cell. A learned potential proposed the poses, r²SCAN+rVV10 relaxed the best, and the other functionals took its lowest structure, which they relaxed again on metals and left as it was elsewhere, so another form may be lower in them. Each value is for the lowest structure found in which the adsorbate stays whole, counted from the clean slab and the free adsorbate, and is negative for binding. A member that reacted in every start, or in effect in its lowest structure, is missing. Reactions weren't searched for and no barrier was calculated, so a member with no remark on a lower product may be only metastable too. Members can also differ in their cell, as each one's coverage shows, and unlike surfaces in their slab's thickness and in how fully they're ended."], "members": [{"member": "HfCl4", "note": "0.7 per nm²; Hf bonded to the surface's O at 2.18 Å, hydrogen-bonded; counted from a metastable form of the clean slab; its class is unchecked against measurements", "r²SCAN+rVV10": -2.52, "rev-vdW-DF2": -2.13, "RPBE-D3": -1.99, "HSE06-D3": -2.64, "ωB97M-V": -2.63}, {"member": "Hf(NMe2)4", "note": "0.7 per nm²; Hf bonded to the surface's O at 2.14 Å, hydrogen-bonded; counted from a metastable form of the clean slab; the search also met a lower product of a reaction, at -3.25 eV in r²SCAN+rVV10; its class is unchecked against measurements", "r²SCAN+rVV10": -1.87, "rev-vdW-DF2": -1.43, "RPBE-D3": -1.48, "HSE06-D3": -1.76, "ωB97M-V": -1.94}, {"member": "HfCp(NMe2)3", "note": "0.7 per nm²; hydrogen-bonded; counted from a metastable form of the clean slab; the search also met a lower product of a reaction, at -2.57 eV in r²SCAN+rVV10; its class is unchecked against measurements", "r²SCAN+rVV10": -1.27, "rev-vdW-DF2": -1.08, "RPBE-D3": -1.13, "HSE06-D3": -1.27, "ωB97M-V": -1.26}, {"member": "Hf(NEtMe)4", "note": "0.5 per nm²; Hf bonded to the surface's O at 2.42 Å, hydrogen-bonded; counted from a metastable form of the clean slab; the search also met a lower product of a reaction, at -3.09 eV in r²SCAN+rVV10; its class is unchecked against measurements", "r²SCAN+rVV10": -1.61, "rev-vdW-DF2": -1.31, "RPBE-D3": -1.39, "HSE06-D3": -1.56, "ωB97M-V": -1.62}], "agreement": {"margin": 0.05, "all methods": {"on_each_member's_sign": {"agree": 4, "disagree": 0}, "on_each_pair's_order": {"agree": 6, "disagree": 0}}, "rev-vdW-DF2 against r²SCAN+rVV10": {"on_each_member's_sign": {"agree": 4, "disagree": 0}, "on_each_pair's_order": {"agree": 6, "disagree": 0}, "mean_difference": 0.33, "mean_absolute_difference_as_percent_of_the_mean_size": 18.2, "mean_absolute_difference_in_changes_between_members_as_percent_of_their_mean_size": 20.9}, "RPBE-D3 against r²SCAN+rVV10": {"on_each_member's_sign": {"agree": 4, "disagree": 0}, "on_each_pair's_order": {"agree": 6, "disagree": 0}, "mean_difference": 0.32, "mean_absolute_difference_as_percent_of_the_mean_size": 17.6, "mean_absolute_difference_in_changes_between_members_as_percent_of_their_mean_size": 33.4}, "HSE06-D3 against r²SCAN+rVV10": {"on_each_member's_sign": {"agree": 4, "disagree": 0}, "on_each_pair's_order": {"agree": 6, "disagree": 0}, "mean_difference": 0.01, "mean_absolute_difference_as_percent_of_the_mean_size": 3.9, "mean_absolute_difference_in_changes_between_members_as_percent_of_their_mean_size": 18.5}, "ωB97M-V against r²SCAN+rVV10": {"on_each_member's_sign": {"agree": 4, "disagree": 0}, "on_each_pair's_order": {"agree": 6, "disagree": 0}, "mean_difference": -0.045, "mean_absolute_difference_as_percent_of_the_mean_size": 2.8, "mean_absolute_difference_in_changes_between_members_as_percent_of_their_mean_size": 10.5}}}]}